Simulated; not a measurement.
{"subject": "Segregation of C to the Σ9 (114)[1-10] symmetric tilt boundary of Rh (fcc)", "series": ["Guests at the Σ9 (114)[1-10] symmetric tilt boundary of Rh (fcc), in which the guest changes", "C at the grain boundaries of Rh (fcc), in which the boundary changes", "C at the Σ9 (114)[1-10] symmetric tilt boundary of fcc metals, in which the host changes"], "method": "Plane-wave PAW r²SCAN, at a cutoff of 450 eV, with no spin–orbit coupling, zero-point energy or entropy. The periodic cell has 216 sites and one guest for every 1.23 nm² of the boundary, 10.7 Å from its images. Its size is fixed, and its second boundary, whose atoms are held, is 12.3 Å away. The learned potential PET-MAD proposed forms at the boundary from 64 starts. r²SCAN relaxed 7 of those forms, mostly the likeliest to be lowest. The perfect crystal, in a cell of 108 sites, was searched likewise. The starts had the guest both on sites and in holes, and an atom that it replaces goes to the perfect crystal. A guest beside a vacancy wasn't tried, and a large one may lie lower there. Relaxations ran to 0.015 eV/Å, looser than the program's default, on 4 k-points with a Gaussian smearing of 0.25 eV. Each energy is a single point on 20 k-points, at a smearing of 0.15 eV, with a search for lower electronic states, extrapolated to no smearing. In those the program solves a few k-points and interpolates to the rest, which isn't its default, and the search's trials take a coarser mesh. The other cells' meshes are about as dense. The other methods are such single points on r²SCAN's lowest structures, scaled to their own volume of Rh: PBEsol (390 eV, lengths × 0.9943) and RPBE (390 eV, lengths × 1.0142). Neighbours are an element's atoms up to 1.25 times as far as its nearest. A segregation energy is a form's energy less that of the guest's lowest form in the perfect crystal, so a negative one means that the boundary binds it. Whether the guest would dissolve or precipitate isn't tested.", "known_errors": "In our tests on 14 cases in metals, twice the area moved the lowest segregation energy by 0.04 eV on average (6% of the mean size, and at most 0.20 eV), and the change in the work of separation by 0.05 eV on average (5% of the mean size, and at most 0.39 eV). Harder searches on other potentials found a form over 0.05 eV lower, in the bulk or at the boundary, in none of 40 random cases, and on the faces in 1 of 40.", "lab_check": "This sort missed its lab check, of segregation energies in metals. Differences between guests' enthalpies in one metal were off by 0.43 eV, or 139% of their measured size. The median of three of our higher-energy boundaries stood for a polycrystal. Ours is the lowest site's energy at 0 K, while a measurement is made hot, and averages over many sites.", "clean_boundary": {"method": "r²SCAN", "crystal": "fcc", "sigma": 9, "disorientation_deg": 38.94, "energy_J_m2": 1.258, "excess_volume_A": 0.16, "work_of_separation_J_m2": 4.35, "roomiest_hole_radius_A": 2.01, "roomiest_hole_radius_in_the_bulk_A": 1.9, "repeat_in_coincidence_cells": 1, "found_by": "A search of 1,774 trials on interatomic potentials, ranked by the learned PET-MAD, varied the grains' slide, the boundary's number of atoms and its repeat, at the crystal's composition. r²SCAN relaxed the lowest candidates, and this is the lowest of those that ended soundly, or the simplest that ties with it. Another form lies within 3% of its energy."}, "in_the_perfect_crystal": [{"form": "interstitial", "r²SCAN": {"nearest_site_of_the_clean_cell_A": 1.9, "guest_to_neighbours_A": {"Rh": [2.0, 2.0, 2.0, 2.0, 2.0, 2.0]}, "guest_Voronoi_volume_A3": 8.0, "largest_move_of_the_host_A": 0.1, "guest_Bader_charge_e": -0.59}}, {"form": "off its site, with one Rh site left empty 1.9 Å away", "r²SCAN": {"site_without_the_guest": {"neighbours": "12 Rh at a mean 2.69 Å", "Voronoi_volume_A3": 13.7}, "guest_off_that_site_A": 1.86, "guest_to_neighbours_A": {"Rh": [1.96, 1.96, 1.96, 1.96, 2.0]}, "guest_Voronoi_volume_A3": 10.8, "largest_move_of_the_host_A": 0.08, "guest_Bader_charge_e": -0.52, "above_the_lowest_eV": 1.32}}], "at_the_boundary": [{"form": "interstitial, 2.7 Å from the plane", "such_places_per_nm2": 6.53, "r²SCAN": {"nearest_site_of_the_clean_cell_A": 1.86, "guest_to_neighbours_A": {"Rh": [1.98, 1.98, 2.04, 2.05, 2.05, 2.08]}, "guest_Voronoi_volume_A3": 8.4, "largest_move_of_the_host_A": 0.12, "guest_Bader_charge_e": -0.59, "segregation_energy_eV": -0.56}}, {"form": "interstitial, 2.0 Å from the plane", "such_places_per_nm2": 6.53, "r²SCAN": {"nearest_site_of_the_clean_cell_A": 1.83, "guest_to_neighbours_A": {"Rh": [1.97, 1.97, 2.03, 2.06, 2.09, 2.1]}, "guest_Voronoi_volume_A3": 8.6, "largest_move_of_the_host_A": 0.16, "guest_Bader_charge_e": -0.59, "segregation_energy_eV": -0.5}}, {"form": "interstitial, 0.9 Å from the plane", "such_places_per_nm2": 6.53, "r²SCAN": {"nearest_site_of_the_clean_cell_A": 1.84, "guest_to_neighbours_A": {"Rh": [1.99, 1.99, 2.0, 2.04, 2.14, 2.14]}, "guest_Voronoi_volume_A3": 8.8, "largest_move_of_the_host_A": 0.2, "guest_Bader_charge_e": -0.58, "segregation_energy_eV": -0.37}}, {"form": "interstitial, 3.0 Å from the plane", "such_places_per_nm2": 6.53, "r²SCAN": {"nearest_site_of_the_clean_cell_A": 1.59, "guest_to_neighbours_A": {"Rh": [1.88, 1.89, 1.91, 1.92]}, "guest_Voronoi_volume_A3": 10.3, "largest_move_of_the_host_A": 0.34, "guest_Bader_charge_e": -0.41, "segregation_energy_eV": -0.33}}, {"form": "interstitial, 3.6 Å from the plane", "such_places_per_nm2": 6.53, "r²SCAN": {"nearest_site_of_the_clean_cell_A": 1.85, "guest_to_neighbours_A": {"Rh": [1.97, 1.97, 1.99, 2.01, 2.03, 2.03]}, "guest_Voronoi_volume_A3": 8.0, "largest_move_of_the_host_A": 0.14, "guest_Bader_charge_e": -0.58, "segregation_energy_eV": -0.04}}, {"form": "interstitial, on the plane", "such_places_per_nm2": 6.53, "r²SCAN": {"nearest_site_of_the_clean_cell_A": 1.65, "guest_to_neighbours_A": {"Rh": [1.95, 2.01, 2.01, 2.07, 2.1, 2.1]}, "guest_Voronoi_volume_A3": 8.8, "largest_move_of_the_host_A": 0.35, "guest_Bader_charge_e": -0.59, "segregation_energy_eV": -0.04}}], "lowest_form": {"segregation_energy_eV": {"r²SCAN": -0.56, "PBEsol": -0.55, "RPBE": -0.45}, "agreement": "The methods agree on the sign. In r²SCAN, PBEsol and RPBE the boundary binds the guest. They span 0.11 eV, or 20% of the largest."}, "cohesion": {"method": "The cell is parted at the weakest cut that was found for the clean boundary (others may be as weak) by 13 Å of vacuum, with a dipole correction, and relaxed. The change in the work of separation is the guest's energy on the faces less that in its lowest form at the boundary (Rice and Wang's measure), so a positive one strengthens it and a negative one embrittles it. This is ideal brittle parting, with no plasticity, and it matters only as far as the guest gathers there. r²SCAN relaxed 4 of the potential's forms on the faces.", "lab_check": "This sort passed its lab check, of the sign of a guest's effect on cohesion in metals. Most of those measurements are loose, and the size of the change is unchecked.", "doubts": ["Some of these results are doubtful; see the notes after them."], "with_the_guest_in_its_lowest_form_on_or_just_under_either_face": {"form": "added, 1.0 Å beneath the outermost plane of a face, though open to the vacuum", "r²SCAN": {"guest_to_neighbours_A": {"Rh": [1.96, 1.96, 1.99, 1.99, 2.09]}, "largest_move_of_the_host_A": 0.17, "guest_Bader_charge_e": -0.57, "change_in_work_function_eV": 0.01, "segregation_energy_eV": -1.39}, "change_in_work_of_separation_eV_per_guest": {"r²SCAN": -0.83, "PBEsol": -0.84, "RPBE": -0.75}, "at_this_coverage": {"r²SCAN": {"J_m2": -0.11, "percent_of_the_clean_work": -2.5}}, "agreement": "The methods agree on the sign. In r²SCAN, PBEsol and RPBE it lowers the work of separation of the boundary. They span 0.09 eV, or 11% of the largest."}, "with_the_guest_left_where_that_cut_finds_it": "That cut misses the guest, which stays 1.4 Å under a face.", "notes_on_the_results": {"doubts": ["In r²SCAN, on the faces, the cell without the guest is magnetic, which may be an artefact.", "So its faces are metastable, and the value of a guest that disturbs them is unsure by up to about 0.5 eV."]}}, "structure": {"about": "The lowest form at the boundary, relaxed in r²SCAN, in Å, from the guest outwards. The boundary is normal to z.", "cell": [[10.75, 0.0, 0.0], [5.375, 11.402, 0.0], [0.0, 0.0, 24.504]], "atoms": "C 0.00 0.00 0.00; Rh -1.41 1.29 0.54; Rh 1.41 1.29 0.54; Rh 0.00 -1.09 1.73; Rh 1.39 -1.35 -0.66; Rh -1.39 -1.36 -0.66; Rh 0.00 0.62 -1.98; Rh 0.00 3.11 -1.15; Rh 2.72 -1.05 1.70; Rh -2.72 -1.05 1.70; Rh -2.72 0.59 -1.96; Rh 2.72 0.59 -1.96; Rh 0.00 -3.38 0.51; Rh 0.00 -1.94 -2.94; Rh 1.35 0.35 3.40; Rh -1.35 0.35 3.40; Rh 0.00 2.51 2.70; Rh 2.69 3.05 -1.14; Rh -2.69 3.05 -1.14; Rh 4.04 1.18 0.51; Rh -4.04 1.18 0.51; Rh 4.03 -1.31 -0.64; Rh -4.03 -1.31 -0.64; Rh 1.34 3.95 1.00; Rh -1.34 3.95 1.00; Rh -2.69 -3.33 0.50; Rh 2.69 -3.33 0.50; Rh 2.69 -1.92 -2.91; Rh -2.69 -1.92 -2.91; Rh 1.35 -0.01 -4.21; Rh -1.35 -0.01 -4.21; Rh -1.35 2.47 -3.41; Rh 1.35 2.47 -3.41; Rh 1.34 -3.86 -1.71; Rh -1.34 -3.86 -1.71; Rh -1.34 -3.26 2.82; Rh 1.34 -3.26 2.82; Rh 2.69 2.50 2.70; Rh -2.69 2.50 2.70; Rh 0.00 -1.76 4.47; Rh 4.03 0.35 3.39; Rh -4.04 0.35 3.39; Rh 2.69 -1.75 4.46; Rh -2.69 -1.75 4.46; Rh 0.00 5.67 -0.47; Rh 1.35 2.40 4.99; Rh -1.35 2.40 4.99; Rh 4.03 3.92 0.99; Rh -5.38 -1.00 1.65; Rh 5.38 0.58 -1.93; Rh 1.34 4.94 -2.61; Rh -1.35 4.94 -2.61; Rh 0.00 -5.40 2.07; Rh 4.03 2.46 -3.41; Rh -4.03 2.46 -3.41; Rh -4.03 -3.85 -1.71; Rh 4.04 -0.01 -4.21; Rh -4.04 -0.01 -4.21; Rh 1.35 -2.62 -5.10; Rh -1.35 -2.62 -5.10; Rh -4.03 -3.25 2.81; Rh 0.00 1.88 -5.69; Rh 0.00 -4.56 -3.90; Rh 1.34 -0.04 5.93; Rh -1.34 -0.04 5.93; Rh -1.34 4.70 3.83; Rh 1.34 4.70 3.83; Rh 2.69 5.65 -0.48; Rh -2.69 5.65 -0.48; Rh 5.37 3.04 -1.13; Rh -5.37 -3.31 0.50; Rh 2.69 -5.39 2.07; Rh -2.69 -5.39 2.07; Rh 0.00 -0.73 -6.33; Rh -5.38 -1.92 -2.90; Rh 5.37 2.49 2.68; Rh 0.00 4.34 -4.88; Rh 2.69 1.88 -5.69; Rh -2.69 1.88 -5.69; Rh 2.69 -4.56 -3.90; Rh -2.69 -4.56 -3.90; Rh 0.00 -4.51 4.98; Rh 4.04 2.40 4.99; Rh -4.04 2.40 4.99; Rh 4.03 4.93 -2.61; Rh 2.69 -0.73 -6.33; Rh -2.69 -0.73 -6.33; Rh 4.03 -2.63 -5.09; Rh -4.03 -2.63 -5.09; Rh 2.69 4.34 -4.88; Rh -2.69 4.34 -4.88; Rh 4.03 -0.04 5.93; Rh -4.03 -0.04 5.93; Rh -5.38 -1.75 4.45; Rh -1.35 -2.65 6.58; Rh 1.35 -2.65 6.58; Rh -2.69 -4.50 4.97; Rh 2.69 -4.50 4.97; Rh 4.03 4.70 3.83; Rh 0.00 1.85 7.18; Rh 0.00 4.40 6.12; Rh 5.37 5.63 -0.48; Rh 6.72 3.92 0.99; Rh -5.38 -5.37 2.07; Rh 2.69 1.85 7.18; Rh -2.69 1.85 7.18; Rh -6.72 -3.85 -1.71; Rh 0.00 -3.16 -7.29; Rh -6.72 -3.25 2.81; Rh -1.34 0.99 -7.80; Rh 1.34 0.99 -7.80; Rh 2.69 4.40 6.12; Rh -2.69 4.40 6.12; Rh 5.37 1.88 -5.69; Rh -5.38 -4.56 -3.90; Rh 0.00 -0.76 8.06; Rh 1.34 -5.16 -6.16; Rh -1.34 -5.16 -6.16; Rh -4.03 -2.64 6.57; Rh 4.03 -2.64 6.57; Rh -1.34 3.74 -7.31; Rh 1.34 3.74 -7.31; Rh -5.38 -0.73 -6.33; Rh 2.69 -3.16 -7.29; Rh -2.69 -3.16 -7.29; Rh 5.37 4.34 -4.88; Rh 2.69 -0.76 8.06; Rh -2.69 -0.76 8.06; Rh -5.37 -4.50 4.96; Rh 6.72 4.93 -2.61; Rh 4.03 0.99 -7.80; Rh -4.03 0.99 -7.80; Rh 0.00 -1.11 -8.87; Rh -4.03 -5.17 -6.16; Rh 6.72 4.70 3.83; Rh 1.34 -5.10 7.39; Rh -1.34 -5.10 7.39; Rh 4.03 3.74 -7.30; Rh 5.37 1.85 7.18; Rh 5.37 4.40 6.12; Rh 1.34 3.80 8.36; Rh -1.34 3.80 8.36; Rh 2.69 -1.11 -8.87; Rh -2.69 -1.11 -8.87; Rh 0.00 -3.23 8.86; Rh 1.34 1.14 9.36; Rh -1.35 1.14 9.36; Rh -5.38 -3.17 -7.29; Rh -5.38 -0.76 8.06; Rh 0.00 2.46 -9.46; Rh 2.69 -3.23 8.86; Rh -2.69 -3.23 8.86; Rh -4.03 -5.10 7.39; Rh 4.03 3.80 8.36; Rh 0.00 -5.46 -8.45; Rh 2.69 2.46 -9.46; Rh -2.69 2.46 -9.46; Rh 1.34 -3.24 -9.59; Rh -1.34 -3.24 -9.59; Rh 4.03 1.14 9.36; Rh -4.03 1.14 9.36; Rh 2.69 -5.46 -8.45; Rh -2.69 -5.46 -8.45; Rh -5.37 -1.11 -8.87; Rh -6.72 -5.17 -6.16; Rh 1.34 -1.36 10.33; Rh -1.34 -1.36 10.33; Rh 6.72 3.74 -7.30; Rh -1.34 0.24 -10.61; Rh 1.34 0.24 -10.61; Rh -5.38 -3.23 8.86; Rh -4.03 -3.24 -9.59; Rh 0.00 3.08 10.54; Rh 5.37 2.46 -9.46; Rh 4.03 -1.36 10.33; Rh -4.03 -1.36 10.33; Rh 0.00 5.70 9.66; Rh -6.72 -5.10 7.39; Rh -1.34 4.60 -10.19; Rh 1.34 4.60 -10.19; Rh 2.69 3.08 10.54; Rh -2.69 3.08 10.54; Rh 4.03 0.24 -10.61; Rh -4.03 0.24 -10.61; Rh 6.72 3.80 8.36; Rh -5.37 -5.46 -8.45; Rh 2.69 5.70 9.66; Rh -2.69 5.70 9.66; Rh 0.00 0.53 11.61; Rh 1.34 -3.82 11.14; Rh -1.35 -3.82 11.14; Rh 4.03 4.60 -10.19; Rh 0.00 -1.96 -11.75; Rh 2.69 0.53 11.61; Rh -2.69 0.53 11.61; Rh 1.34 2.54 -11.76; Rh -1.34 2.54 -11.76; Rh -6.72 -3.24 -9.59; Rh 0.00 -4.71 -11.26; Rh 2.69 -1.96 -11.75; Rh -2.69 -1.96 -11.75; Rh 5.37 3.08 10.54; Rh 5.37 5.70 9.66; Rh -4.03 -3.82 11.14; Rh 2.69 -4.71 -11.26; Rh -2.69 -4.71 -11.26; Rh 4.03 2.54 -11.76; Rh -4.03 2.54 -11.76; Rh 5.37 0.53 11.61; Rh 1.34 4.97 11.78; Rh -1.34 4.97 11.78; Rh 6.72 4.60 -10.19; Rh -5.38 -1.97 -11.75; Rh -5.37 -4.71 -11.26; Rh 4.03 4.98 11.78; Rh -6.72 -3.82 11.14; Rh 6.72 4.98 11.78"}, "run_times": ["relaxations with the learned potential PET-MAD, which propose the guest's sites, 3 runs (108 to 216 atoms): 63 to 665 s each on 16 vCPUs (AMD EPYC, Intel Xeon).", "r²SCAN relaxation, 3 runs (108 to 109 atoms): 100 to 229 s each on 8 vCPUs (AMD EPYC).", "r²SCAN single point, with a search for lower electronic states, in the DFT code, 13 runs (108 to 217 atoms): 33 to 357 s each on one H200.", "PBEsol stresses of the perfect crystal, for its lattice, in the DFT code (1 atoms): 6 s on 16 vCPUs (AMD EPYC).", "PBEsol single point, with a search for lower electronic states, in the DFT code (109 atoms): 24 s on one H100.", "PBEsol single point, with a search for lower electronic states, in the DFT code, 6 runs (108 to 217 atoms): 22 to 56 s each on one H200.", "RPBE stresses of the perfect crystal, for its lattice, in the DFT code (1 atoms): 5 s on 16 vCPUs (AMD EPYC).", "RPBE single point, with a search for lower electronic states, in the DFT code, 7 runs (108 to 217 atoms): 19 to 70 s each on one H200.", "r²SCAN relaxation, 9 runs (216 to 217 atoms): 329 to 521 s each on 16 vCPUs (AMD EPYC, Intel Xeon).", "r²SCAN single point, with a search for lower electronic states, in the DFT code (216 atoms): 1,462 s on 32 vCPUs (Intel Xeon).", "r²SCAN relaxation, 6 runs (216 to 217 atoms): 46 to 58 s each on one H200."]}